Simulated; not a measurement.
{"property": "nucleation of a metal on a surface: a small cluster, flat against heaped", "metal": "Pd", "atoms": 5, "substrate": "bare cubic TaN(100), distorted", "series": ["Pd clusters on bare cubic TaN(100), distorted, by the number of atoms", "Clusters of 5 atoms on bare cubic TaN(100), distorted, by the metal", "Clusters of 5 Pd atoms, by the substrate"], "slab": "The slab was cut from the bulk crystal, with 3 atomic layers. The lowest is held at the bulk's places. Its cell has 96 atoms. Real cubic TaN has vacancies. This perfect, thin slab distorts, which in r²SCAN+rVV10 lifts one top N in four and lowers the energy by about 0.17 eV for each top Ta. That pattern is this cell's, not a measured one, and another functional or an adsorbate can change it. ", "method": "Plane-wave PAW DFT, with a dipole correction, a 3×3 k-mesh and 0.15 eV of Gaussian smearing, from which the energies are extrapolated to none. PBEsol (cutoff 510 eV) chose the structures. r²SCAN+rVV10 (510 eV) and RPBE (510 eV) relaxed those again wherever they give a value, with no wider search. All are on r²SCAN+rVV10's lattice. In the DFT code each final energy had a search for lower electronic states with collinear spins, which doesn't try every magnetic order. There is no spin–orbit, zero-point or thermal term, and no vibrations were calculated. The free atom is in each method's lowest state, which needn't be the real atom's.", "search": "The learned potentials PET-MAD-S v1.6.0 and PET-OMat-S v1.0.0 (with D3) and a third one relaxed 470 random, grown and altered starts, and any that split or came within 4.3 Å of its periodic image was dropped. PBEsol at 450 eV on a 2×2 k-mesh shifted off Γ began to relax 23 of their low structures, and went on with 9, of which 3 had the full settings. A potential also chose some of the relaxations' steps, but every structure here ends on DFT's own forces (at most 0.06 eV/Å, or 0.08 in the other relaxed methods). In r²SCAN+rVV10 and RPBE the lone adatom is a lower one, at another site or spin than the one that is printed, from a separate search for its diffusion in the same cell. The clusters had no such search, so that is left out of the agreement on the binding's sign.", "definitions": "A cluster is heaped if an atom sits on top of others, or stands over 1.2 Å above one and clearly further from the slab, so an upright one counts. Any other is called flat, and can be tilted, puckered or even three-dimensional. Either may be a saddle. One under which a bond of the slab has parted counts apart, as reacted. Reactions, alloying and defects weren't searched for. But for their difference, the energies are of the lower of flat and heaped, and a positive binding is a gain.", "known_errors": "This method missed our own marks against measurements. In r²SCAN+rVV10, dimers' binding on metals had a median error of 47% (0.09 eV; always guessing the measured median gives 34%), too strong in 6 of 14, with the right sign in 10 of 11 changes over 0.1 eV. Lone atoms' binding, nearly all on metals, had a median error of 26% (0.53 eV; always guessing the measured median gives 15%), too strong in 21 of 26, with the right sign in 48 of 62 changes over 0.1 eV. Whether the flat cluster of six is the lower gave the observed wetting in 50 of 59 pairs, and wrongly said 'wets' in 9 and 'does not wet' in 0, while guessing that metals alone are wetted gets 50. No nitride, silica or passivated face was among these. A search of twice the effort from another seed, on 25 random pairs of this sort, ended over 0.1 eV lower for 8 of 129 structures and as much higher for 1 (by at most 1.2 eV, or 11% of that one's binding against free atoms). It found 6 forms that the first hadn't, and missed 3. With a denser mesh (and a metal one layer thicker) or a wider sheet, the binding per atom of 12 clusters of four against free atoms moved by at most 0.09 eV (2%). Heaped less flat moved by at most 0.11 eV (10% of its mean size), but for one case whose new search missed the lowest heap, by 2.0 eV.", "doubts": ["Bulk Pd is magnetic in r²SCAN+rVV10 and RPBE, which the real metal isn't.", "Some of these results are doubtful; see the notes after them."], "energies_eV": {"heaped less flat, for the whole cluster (positive if flat is lower)": {"PBEsol": 0.15, "r²SCAN+rVV10": 0.64, "RPBE": 0.92}, "binding per atom, against lone adatoms": {"PBEsol": 0.53, "r²SCAN+rVV10": 0.63, "RPBE": 0.5}, "binding of the last atom, against a lone adatom": {"PBEsol": 0.7, "r²SCAN+rVV10": 1.14, "RPBE": 1.27}, "energy per atom over the bulk metal": {"PBEsol": 0.56, "r²SCAN+rVV10": 0.48, "RPBE": 0.19}, "binding per atom, against free atoms": {"PBEsol": 3.88, "r²SCAN+rVV10": 3.96, "RPBE": 2.9}, "binding against two clusters, of 3 and 2 atoms": {"PBEsol": 1.08, "r²SCAN+rVV10": 1.56, "RPBE": 1.41}}, "agreement_on_the_sign": {"heaped less flat, for the whole cluster (positive if flat is lower)": "all 3 methods agree"}, "reacted_over_the_lowest_intact_in_PBEsol_eV": -0.19, "structures_in_PBEsol": {"surface_cell_ang": [[12.41, 0.0], [0.0, 12.41]], "flat": {"shape": "planar", "raised_atoms": 0, "distances_between_neighbours_ang": [2.62, 2.62, 2.65, 2.65, 2.72, 2.75], "each_atom's_nearest_in_the_slab_ang": ["Ta 2.64, Ta 2.67, N 2.91, N 2.92", "Ta 2.61, Ta 2.69, N 2.92, N 2.96", "Ta 2.64, Ta 2.65, N 2.96, N 2.96", "Ta 2.64, Ta 2.67, N 2.86, N 2.96", "Ta 2.49"], "heights_over_the_clean_slab's_highest_atom_but_H_ang": [2.07, 2.1, 2.11, 2.06, 2.14], "largest_move_of_a_slab_atom_but_H_ang": 0.69, "bader_charge_e": -1.91, "atoms'_Hirshfeld_moments_muB": [0.0, 0.0, 0.0, 0.0, 0.0], "moment_of_the_cell_muB": 0.0, "work_function_eV": 3.97, "binding_within_the_cluster_lifted_off_and_frozen_eV": 8.29, "binding_of_that_frozen_cluster_to_the_slab_eV": 11.13, "distance_to_its_periodic_image_ang": 8.3, "atoms_from_its_middle_ang": ["Pd -0.51 -1.43 -0.03", "Pd -2.40 0.44 0.00", "Pd -0.52 2.40 0.01", "Pd 1.39 0.56 -0.03", "Pd 2.05 -1.98 0.05"], "nearest_slab_atoms_ang": ["Ta 2.51 -2.57 -2.33", "Ta -0.55 0.51 -1.82", "Ta -0.44 3.59 -2.36", "Ta 2.59 0.40 -2.41", "Ta -0.47 -2.64 -2.41", "Ta -3.67 0.40 -2.37", "N 1.02 2.00 -2.48", "N 0.92 -0.97 -2.52", "N -2.06 -1.06 -2.48", "N -2.05 2.01 -2.49", "N 4.18 -1.09 -2.28", "N 1.05 -4.21 -2.17"]}, "heaped": {"shape": "three-dimensional", "raised_atoms": 1, "distances_between_neighbours_ang": [2.59, 2.6, 2.63, 2.64, 2.84, 2.84, 2.87, 2.87], "each_atom's_nearest_in_the_slab_ang": ["N 2.23", "N 2.19", "N 3.92", "N 2.16", "N 2.23"], "heights_over_the_clean_slab's_highest_atom_but_H_ang": [1.73, 1.8, 3.43, 1.8, 1.73], "largest_move_of_a_slab_atom_but_H_ang": 0.27, "bader_charge_e": -0.97, "atoms'_Hirshfeld_moments_muB": [0.0, 0.0, 0.0, 0.0, 0.0], "moment_of_the_cell_muB": 0.0, "work_function_eV": 3.9, "binding_within_the_cluster_lifted_off_and_frozen_eV": 9.43, "binding_of_that_frozen_cluster_to_the_slab_eV": 9.84, "distance_to_its_periodic_image_ang": 8.4, "atoms_from_its_middle_ang": ["Pd -0.01 -2.01 -0.37", "Pd 2.03 0.00 -0.30", "Pd 0.01 0.00 1.33", "Pd -2.02 0.00 -0.29", "Pd -0.01 2.01 -0.37"], "nearest_slab_atoms_ang": ["N -3.19 0.00 -2.11", "N 3.18 0.00 -2.16", "N -0.03 -3.16 -2.28", "N -0.03 3.16 -2.28", "Ta 1.59 -1.54 -2.41", "Ta 1.59 1.54 -2.41", "Ta -1.66 1.59 -2.41", "Ta -1.66 -1.59 -2.41", "N -0.04 0.00 -2.59"]}, "reacted": {"shape": "three-dimensional", "distances_between_neighbours_ang": [2.63, 2.64, 2.64, 2.67, 2.75, 2.77, 2.82], "each_atom's_nearest_in_the_slab_ang": ["Ta 2.52", "N 2.03", "N 1.99", "N 2.52, Ta 2.67, Ta 2.70", "Ta 2.48"], "heights_over_the_clean_slab's_highest_atom_but_H_ang": [2.95, 1.48, 1.41, 1.96, 2.54], "slab_bonds_parted": {"N–Ta": 3, "Ta–Ta": 1}, "largest_move_of_a_slab_atom_but_H_ang": 1.15, "bader_charge_e": -1.8, "atoms'_Hirshfeld_moments_muB": [0.0, 0.0, 0.0, 0.0, 0.0], "moment_of_the_cell_muB": 0.0, "work_function_eV": 4.1, "distance_to_its_periodic_image_ang": 8.4, "atoms_from_its_middle_ang": ["Pd -0.73 0.14 0.89", "Pd -2.21 -1.45 -0.59", "Pd 0.60 -1.54 -0.66", "Pd 0.36 2.45 -0.11", "Pd 1.99 0.41 0.47"], "nearest_slab_atoms_ang": ["N 0.72 -2.30 -2.49", "N -2.60 -2.02 -2.50", "Ta 2.75 -0.22 -1.80", "N 0.76 1.59 -2.45", "Ta -0.77 0.54 -1.60", "Ta -0.87 3.16 -2.41", "Ta -4.05 -0.29 -2.45", "Ta 2.19 3.03 -2.37", "Ta -0.97 -3.47 -2.45", "N 0.73 4.58 -2.29", "Ta 2.33 -3.56 -2.47", "Ta -4.08 -3.49 -2.49", "N -2.49 1.43 -2.29"]}}, "lone_adatom": {"binding_against_the_free_atom_eV": {"PBEsol": 3.35, "r²SCAN+rVV10": 3.34, "RPBE": 2.4}, "in_PBEsol": {"each_atom's_nearest_in_the_slab_ang": ["N 2.04"], "heights_over_the_clean_slab's_highest_atom_but_H_ang": [1.58], "largest_move_of_a_slab_atom_but_H_ang": 0.21, "bader_charge_e": -0.36, "atoms'_Hirshfeld_moments_muB": [0.0], "moment_of_the_cell_muB": 0.0, "work_function_eV": 3.56}}, "free_atom's_unpaired_electrons": {"PBEsol": 0.0, "r²SCAN+rVV10": 0.0, "RPBE": 0.0}, "bulk_metal_cohesive_energy_eV": {"PBEsol": 4.44, "r²SCAN+rVV10": 4.44, "RPBE": 3.09}, "clean_slab_in_PBEsol": {"work_function_eV": 3.39}, "other_runs": "Those of the lone adatom, the clean slab and the other references are in this pair's record of two atoms, and each smaller cluster's in its own.", "notes_on_the_results": {"doubts": ["With 5 Pd a reacted structure lies lower in PBEsol, so the intact ones that the energies use are only metastable.", "The clean slab is magnetic in r²SCAN+rVV10, which may be an artefact, and the energies there include whatever of that magnetism the metal quenches."]}, "run_times": ["relaxations with a learned potential, and not DFT, 5 runs (101 atoms): 1 to 25 s each on one shared H100.", "search for a cluster's structures on the learned potential PET-MAD-S v1.6.0 (101 atoms): 550 s on 8 vCPUs (AMD EPYC).", "search for a cluster's structures on the learned potential PET-OMat-S v1.0.0 (101 atoms): 390 s on 8 vCPUs (AMD EPYC).", "PBEsol points of a first look at a cluster, in the DFT code, 10 runs (101 atoms): 126 to 394 s each on 8 vCPUs (AMD EPYC, AMD EPYC 9755, Intel Xeon).", "PBEsol points of a first look at a cluster (first steps chosen on PET-MAD-S v1.6.0, corrected to them), in the DFT code, 7 runs (101 atoms): 132 to 276 s each on 8 vCPUs (AMD EPYC, AMD EPYC 9755).", "PBEsol points of a first look at a cluster (first steps chosen on PET-OMat-S v1.0.0, corrected to them), in the DFT code, 6 runs (101 atoms): 138 to 486 s each on 8 vCPUs (AMD EPYC, AMD EPYC 9755, Intel Xeon).", "PBEsol points that relax a cluster (first steps chosen on PET-OMat-S v1.0.0, corrected to them), in the DFT code, 3 runs (101 atoms): 180 to 233 s each on 8 vCPUs (AMD EPYC, AMD EPYC 9755).", "PBEsol points that relax a cluster, in the DFT code, 2 runs (101 atoms): 622 to 703 s each on 8 vCPUs (AMD EPYC, Intel Xeon).", "PBEsol points that relax a cluster (first steps chosen on PET-MAD-S v1.6.0, corrected to them), in the DFT code, 2 runs (101 atoms): 406 to 754 s each on 8 vCPUs (AMD EPYC 9755).", "PBEsol points that relax a cluster, with the search for lower states (first steps chosen on PET-OMat-S v1.0.0, corrected to them), in the DFT code (101 atoms): 918 s on 32 vCPUs (AMD EPYC 9755).", "PBEsol points that relax a cluster, with the search for lower states (first steps chosen on PET-MAD-S v1.6.0, corrected to them), in the DFT code, 2 runs (101 atoms): 756 to 2,005 s each on 32 vCPUs (AMD EPYC, Intel Xeon).", "r²SCAN+rVV10 points that relax a cluster, with the search for lower states (first steps chosen on PET-OMat-S v1.0.0, corrected to them), in the DFT code (101 atoms): 3,750 s on 32 vCPUs (AMD EPYC).", "RPBE points that relax a cluster, with the search for lower states (first steps chosen on PET-OMat-S v1.0.0, corrected to them), in the DFT code (101 atoms): 2,745 s on 32 vCPUs (Intel Xeon).", "PBEsol single points of a cluster lifted off its slab, with the search for lower states, in the DFT code, 2 runs (5 atoms): 147 to 192 s each on 8 vCPUs (Intel Xeon).", "r²SCAN+rVV10 points that relax a cluster, with the search for lower states (first steps chosen on PET-MAD-S v1.6.0, corrected to them), in the DFT code (101 atoms): 3,932 s on 32 vCPUs (Intel Xeon).", "RPBE points that relax a cluster, with the search for lower states (first steps chosen on PET-MAD-S v1.6.0, corrected to them), in the DFT code (101 atoms): 2,875 s on 32 vCPUs (Intel Xeon)."]}